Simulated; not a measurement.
{"material": "Pm-3m YPd₃(110) on R3m BaTiO₃(11-20)", "family": "metals on semiconductors and insulators", "design": {"substrate": "BaTiO3 R3m", "film": "YPd3", "fit": 1}, "method": "One abrupt interface between two stoichiometric slabs in vacuum, at 0 K, with the film strained to the substrate. Indices are on the axes of each space group's standard setting. Each crystal was relaxed beforehand in r²SCAN+rVV10 in VASP. The learned potential PET-MAD ranked its faces and endings, and with D3 chose the arrangement, and but for magnetic metals and some other magnets set the film's thinning and inner displacements and each slab's far face, which DFT holds as they are. r²SCAN+rVV10 in our DFT code (PAW, 480 eV, dipole correction) relaxed up to 6 Å on each side of the interface, and the same atoms of each slab alone, for up to three pairs of endings. The values are those of the pair with the highest work of separation less the cost of its two cuts, which is the potential's less what the bare slabs gain in DFT. Band edges are those of the unstrained bulk crystals in HSE06, plus any spin–orbit shift from r²SCAN in VASP, lined up by the atoms' potentials in each slab's middle, and followed to the interface along any field there.", "check_against_measurements": {"summary": "The barriers were compared with published measurements on 249 pairs, whatever face was measured and with a pair's two barriers related by its measured gap, and were 0.45 eV off for electrons and 0.53 for holes (root mean square), with the largest misses on wide gaps. Their differences between two substrates under one metal beat predicting none, though for electrons only narrowly without the gaps of over 5 eV, but those between two metals on one substrate didn't: they were 0.44 eV off against 0.38, though 70% of those measured at 0.2 eV or more had the right sign. The works were compared with those of 62 pairs, mostly from liquid drops on ceramics or glass and then raised by 28% (the median by which the solid metals' calculated surface energies exceed their liquids' measured surface tensions), and were 0.76 J/m² too high on average, most of all on nitrides, SiC and diamond, and their differences were worse than predicting none (1.04 against 0.54 J/m²). The dipole is unchecked. Where two metals' barriers were calculated to differ by 0.65 eV or more, the measured difference was typically a third of that, so a ranking of metals is the calculation's, and may not hold in real contacts. The 25 electron barriers that were calculated at 0.6 eV or less, with 1.5 eV or more for holes, were 0.5 eV too low on average. About a fifth of the library was added after this comparison: most of its magnets, ordered alloys and semimetals, every crystal of over 24 atoms, and those with Pr, Nd or a noble gas. Eleven electron barriers with those metals, seven of them Cr's, were then 0.77 eV off, or 0.43 without Cr on BN, which was 2.2 eV too low. Three more were stopped unfinished.", "properties": {"electron barrier": {"bar": "missed, with an error in a change of substrate of 0.63 eV, against a bar of 0.40 and 1.31 for predicting no change", "least_change_taken_as_resolved": "0.65 eV"}, "hole barrier": {"bar": "missed, with an error in a change of substrate of 0.80 eV, against a bar of 0.40 and 1.71 for predicting no change", "least_change_taken_as_resolved": "0.8 eV"}}, "failed": {"a barrier's change between two metals on one substrate": "an error of 0.44 eV, against a bar of 0.40 and 0.38 for predicting no change", "work of separation": "an error in a change of 1.04 J/m², against a bar of 0.45 and 0.54 for predicting no change"}}, "known_limit": "Against measurements of liquid metals on crystals with a gap, this method's works of separation did worse than predicting no change. They are those of ideal, clean faces, and can be many times the measured ones, above all on diamond, SiC and nitrides.", "warnings": ["Nothing tests how far the two crystals would react in time, or whether this interface could be grown. Other faces, endings or oxygen contents can give very different values."], "caution": "Some of these results are doubtful; see the notes after them.", "substrate": {"formula": "BaTiO3", "space_group": "R3m", "lattice_lengths_A": [5.654, 5.654, 6.944], "face": "(11-20)", "cells_in_the_ending": 1, "outer_planes_before_relaxing": "O, BaTiO at 1.4 Å, O₂ at 2.8 Å (the cut goes through a plane of O₂, and leaves it partly filled, with O)", "on_the_relaxed_bare_face": "each element's outermost atom lies at a depth of 0.0 Å for O, 1.0 Å for Ba and 1.2 Å for Ti", "hse06_gap_eV": 3.67, "r2scan_rvv10_gap_without_spin_orbit_coupling_eV": 2.6, "spin_orbit_coupling_included": true, "bare_ionisation_energy_eV": 7.01, "bare_electron_affinity_eV": 3.35}, "film": {"formula": "YPd3", "space_group": "Pm-3m", "lattice_lengths_A": [4.083, 4.083, 4.083], "face": "(110)", "cells_in_the_ending": 1, "outer_planes_before_relaxing": "YPd, Pd₂ at 1.4 Å, YPd at 2.9 Å", "on_the_relaxed_bare_face": "each element's outermost atom lies at a depth of 0.0 Å for Y and 0.0 Å for Pd", "note": "The lattice lengths are the unstrained crystal's, and the bare levels the strained film's.", "bare_work_function_eV": 3.25}, "fit": "1 cell of YPd₃(110) on 1 of BaTiO₃(11-20), with [001] along [1-10-1], in 22.7 Å² and 51 atoms; the film is strained by −1.8% and −2.1% in the plane and +2.0% along its normal", "values": {"electron_barrier_eV": 0.19, "hole_barrier_eV": 3.48, "work_of_separation_J_per_m2": 1.88, "shortest_distance_across_A": 2.31, "interface_dipole_eV": -0.28}, "standard_errors": {"electron_barrier_eV": 0.2, "hole_barrier_eV": 0.2, "interface_dipole_eV": 0.2}, "definitions": {"electron_barrier_eV": "The substrate's conduction edge less the Fermi level.", "hole_barrier_eV": "The Fermi level less the substrate's valence edge.", "work_of_separation_J_per_m2": "The energy to part the interface into two relaxed slabs, with the film still strained.", "shortest_distance_across_A": "The shortest distance between an atom of the substrate and one of the film.", "interface_dipole_eV": "How far joining raises the film's levels against the substrate's, from where a common vacuum level puts them.", "standard_errors": "Rough allowances for tied endings, a field in a slab, charge in r²SCAN's bands or a semimetal's gap on the k-mesh. They aren't statistical, and leave out the method's own error."}, "search": ["the learned potential PET-MAD, with D3's dispersion, relaxed 32 placings of 3 pairs of endings, and has a work of separation of 2.12 J/m² for this one", "BaTiO₃ ends, before relaxing and in one cell of its face, in O, BaTiO at 1.4 Å, O₂ at 2.8 Å (the cut goes through a plane of O₂, and leaves it partly filled, with O)", "YPd₃ ends, before relaxing and in one cell of its face, in YPd, Pd₂ at 1.4 Å, YPd at 2.9 Å"], "other_endings": ["in the same DFT with YPd₃ ending in Pd, YPd at 1.4 Å, Pd₂ at 2.9 Å (the cut goes through a plane of Pd₂, and leaves it partly filled, with Pd), which ranks 0.12 J/m² behind: electron barrier 0.27 eV, hole barrier 3.39 eV, dipole +0.26 eV and work of separation 1.83 J/m², with a bare work function of 3.87 eV for YPd₃ and Y–O nearest across (its joined cell's furthest atom, of Pd, moved 0.90 Å; less sure, for charge in r²SCAN's own bands)", "in the same DFT with YPd₃ ending in Pd₂, YPd at 1.4 Å, Pd₂ at 2.9 Å, which ranks 0.58 J/m² behind: electron barrier 0.25 eV, hole barrier 3.41 eV, dipole +0.86 eV and work of separation 1.30 J/m², with a bare work function of 4.46 eV for YPd₃ and Pd–O nearest across (its joined cell's furthest atom, of O, moved 0.19 Å; less sure, for charge in r²SCAN's own bands)"], "bonding": "shortest distance across 2.31 Å (Y–O, the film's atom first); contacts within 1.17 times their covalent radii and 0.7 Å of both atoms' shortest: Y–O 13.2 per nm² at 2.31–2.50 Å, Pd–Ba 4.4 per nm² at 3.05 Å", "structure": {"cell_A": [[4.002, 0.0, 0.0], [0.015, 5.664, 0.0], [0.0, 0.0, 44.8]], "symbols": "O Ba Ti O O O Ba Ti O O O Ba Ti O O O Ba Ti O O O Ba Ti O O O Ba Ti O O O Ba Ti O O Pd Pd Y Pd Pd Pd Y Pd Pd Pd Y Pd Pd Pd Y Pd", "substrate_atoms": 35, "positions_from_the_learned_potential_A": [[1.98, 4.23, 6.87], [4.0, 5.64, 7.9], [2.0, 3.03, 8.12], [3.96, 2.67, 8.04], [1.97, 4.16, 9.53], [1.96, 1.24, 9.38], [4.01, 2.82, 10.9], [2.06, 0.08, 10.84], [3.94, 5.61, 10.84], [1.96, 1.34, 12.26], [1.97, 4.17, 12.3], [4.01, 5.66, 13.69], [2.05, 2.89, 13.69], [3.94, 2.77, 13.69], [1.97, 4.17, 15.09], [1.96, 1.34, 15.12], [4.01, 2.83, 16.52], [2.04, 0.05, 16.52], [3.95, 5.6, 16.52], [1.96, 1.34, 17.92], [1.97, 4.17, 17.95], [4.01, 5.66, 19.35], [2.05, 2.89, 19.35], [3.94, 2.77, 19.35], [1.99, 4.2, 20.8], [1.98, 1.37, 20.85], [3.99, 2.79, 22.13], [1.99, 5.66, 22.14], [4.0, 5.61, 22.23], [1.98, 1.27, 23.73], [1.99, 4.17, 23.64], [4.0, 5.62, 25.01], [2.0, 2.84, 24.88], [3.98, 2.67, 25.12], [1.98, 3.73, 26.49], [1.97, 1.85, 37.93], [1.98, 4.61, 37.93], [3.97, 0.4, 36.62], [3.98, 3.23, 36.57], [1.98, 4.66, 35.11], [1.97, 1.8, 35.11], [3.98, 3.23, 33.7], [3.97, 0.4, 33.65], [1.97, 1.83, 32.22], [1.98, 4.63, 32.23], [3.97, 0.4, 30.81], [3.98, 3.23, 30.68], [1.98, 4.64, 29.31], [1.97, 1.83, 29.27], [3.98, 3.19, 27.56], [3.97, 0.42, 28.0]], "relaxed_positions_A": [[1.98, 4.23, 6.87], [4.0, 5.64, 7.9], [2.0, 3.03, 8.12], [3.96, 2.67, 8.04], [1.97, 4.16, 9.53], [1.96, 1.24, 9.38], [4.01, 2.82, 10.9], [2.06, 0.08, 10.84], [3.94, 5.61, 10.84], [1.96, 1.34, 12.26], [1.97, 4.17, 12.3], [4.01, 5.66, 13.69], [2.05, 2.89, 13.69], [3.94, 2.77, 13.69], [1.97, 4.17, 15.09], [1.96, 1.34, 15.12], [4.01, 2.83, 16.52], [2.04, 0.05, 16.52], [3.95, 5.6, 16.52], [1.96, 1.34, 17.92], [1.97, 4.17, 17.95], [4.01, 5.66, 19.35], [2.05, 2.89, 19.35], [3.94, 2.77, 19.35], [1.99, 4.21, 20.79], [1.98, 1.38, 20.85], [3.99, 2.8, 22.12], [1.99, 5.66, 22.12], [3.99, 5.61, 22.24], [1.98, 1.28, 23.76], [1.99, 4.17, 23.65], [4.0, 5.63, 25.01], [1.99, 2.84, 24.87], [3.98, 2.7, 25.12], [1.98, 3.67, 26.52], [1.97, 1.85, 37.96], [1.98, 4.61, 37.96], [3.97, 0.4, 36.65], [3.98, 3.23, 36.6], [1.98, 4.66, 35.14], [1.97, 1.8, 35.14], [3.98, 3.23, 33.73], [3.97, 0.4, 33.68], [1.97, 1.84, 32.24], [1.98, 4.62, 32.23], [3.97, 0.4, 30.86], [3.98, 3.23, 30.69], [1.98, 4.65, 29.3], [1.97, 1.83, 29.29], [3.98, 3.2, 27.57], [3.97, 0.42, 28.02]], "largest_force_eV_per_A": 0.015}, "notes_on_the_results": {"warnings": ["BaTiO₃'s bare levels, and so the dipole, are those of its partly filled plane, and may be far from a real surface's. So may the line-up, where the crystals hardly bond.", "The Fermi level has reached r²SCAN's own conduction band, whose carriers hold it back, so the barriers are less sure. The edges are read just behind the relaxed atoms."]}, "run_times": ["structure search with the learned potential PET-MAD and D3 (51 atoms): 144 s on 16 vCPUs (AMD EPYC).", "r²SCAN+rVV10 potentials and edges of a bulk crystal in our DFT code (5 atoms): 8 s on 16 vCPUs (Intel Xeon).", "HSE06 band edges of a bulk crystal in our DFT code (5 atoms): 6 s on 16 vCPUs (AMD EPYC).", "r²SCAN+rVV10 relaxation of a slab in our DFT code, 7 runs (16 to 51 atoms): 22 to 294 s each on 16 vCPUs (AMD EPYC, Intel Xeon).", "r²SCAN+rVV10 single point of a slab in our DFT code, 7 runs (16 to 51 atoms): 21 to 300 s each on 16 vCPUs (AMD EPYC, Intel Xeon)."]}